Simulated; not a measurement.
{"formula": "Y2ZrSe5", "space_group": "Pnma", "property": "band gap", "method": {"name": "HSE06, without phonons or spin–orbit coupling, but for the values that name the coupling", "program": "dft", "known_error": "In our tests on 150 semiconductors to which it gave 1 to 4 eV, HSE06 missed the measured gap by 0.3 eV on average, and was up to about 1 eV too narrow in ionic ones."}, "notes": ["In our tests on 16 gaps under 4 eV, HSE06 with the coupling was 0.2 eV narrower than measured on average, and it can be 1 eV narrower in an ionic crystal."], "structure": {"cell": {"a": 12.2, "b": 8.078, "c": 7.62}, "sites": [["Y", "8d", 0.1802, 0.0042, 0.0191], ["Zr", "4c", 0.4952, 0.25, 0.0792], ["Se", "4c", 0.2081, 0.25, 0.3076], ["Se", "4c", 0.3206, 0.25, 0.8284], ["Se", "4c", 0.4972, 0.25, 0.4495], ["Se", "8d", 0.096, 0.0372, 0.6597]], "relaxed_in": "r²SCAN", "starting_structure": "a guess, made by putting other elements into another crystal's structure, and relaxing or resizing it with learned potentials"}, "values": {"band_gap_eV": 1.63, "gap_type": "direct", "valence_top_at": "Γ", "conduction_bottom_at": "Γ", "least_direct_gap_eV": 1.63, "band_gap_with_spin_orbit_eV": 1.55}, "ground_state": {"method": "r²SCAN", "program": "dft", "energy_above_hull_meV_per_atom": 42, "band_gap_eV": 1.24, "magnetic_order": "none"}, "notes_on_the_results": {"notes": ["The gap with spin–orbit coupling is HSE06's, less the 0.08 eV that the coupling takes from the gap in r²SCAN on this structure."]}, "run_times": {"this_property": ["HSE06 single point with band energies (32 atoms, 18 k-points, bands at 3 k-points): 2.1 min on 32 vCPUs (Intel Xeon).", "r²SCAN+SOC single point with band energies (32 atoms, 18 k-points, with a search for the band edges over many further k-points): 66 s on 16 vCPUs (AMD EPYC).", "Together these used 86 vCPU-minutes.", "Of these, the runs added for a study of the band edges with spin–orbit coupling (methods run: r²SCAN+SOC) used 18 vCPU-minutes.", "A calculation may also rest on runs that weren't added for it."]}}